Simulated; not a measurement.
{"reaction": "Rh(MeCp)(chd) + HCl → Rh(chd)Cl + MeCpH", "what": "Protolysis in the gas: the Cl of HCl takes the place of MeCp on Rh, and that leaves with its H.", "abbreviations": {"MeCpH": "1-methylcyclopentadiene, C6H8", "MeCp": "methylcyclopentadienyl, C6H7", "chd": "1,3-cyclohexadiene, C6H8"}, "about": "One reaction of two uncharged molecules in the gas. The first is a precursor for atomic layer or chemical vapour deposition, a fragment of one or the product of its earlier exchanges, and the other a co-reactant, etchant, by-product or radical that it may meet. Such reactions run where doses overlap, and are only analogues of those on a surface. The reaction was listed by rule, so the same pair may react faster in another way, and its molecules may never have been made. Each is taken as a monomer, though some, such as BH3 and many of Al's, dimerise. Formulas show which atoms are joined, and no multiple bonds.", "method": {"program": "PySCF 2.15.1, in Gaussian basis sets with density fitting. Elements beyond Kr have scalar-relativistic core potentials, and lighter ones no relativity.", "search": "The learned potential OrbMol-v2 searched each molecule's shapes, conformers and spins. It sought the path from random guesses with the bonds half made, and by drawing the free molecules together, and followed each saddle down on both sides. Isomers of one complex are taken to interconvert freely.", "structures": "The lowest few forms of each molecule and the lowest path's saddles were relaxed in ωB97X-D3(BJ), in def2-TZVP with def2-SVP on C and H. So were that path's intermediates, and the reactants' complex and the deepest one where the potential binds them by over 34 kJ/mol, in one whole spin. That functional also gave the harmonic vibrations (by finite differences), the dipoles, the Mayer bond orders and the Hirshfeld charges, whose free atoms are spherical, spin-restricted Hartree–Fock ones.", "energies": "Single points on those structures in def2-TZVPD, with no counterpoise correction. ωB97M-V is the main method, and each molecule has the spin that is lowest in it. Open shells are unrestricted, and so is a singlet saddle, pair's complex or molecule with a partly filled d shell, where ωB97X-D3(BJ) finds that lower. Those states were tested for stability only in that functional, from which the others start. The d⁰ molecules of Cr, Ru and Os were tested too, unless a doubt says otherwise, but are taken as open shells only where all four functionals prefer that by 8 kJ/mol or more, since exact exchange favours it. Other singlet molecules are restricted and untested. r²SCAN has no exact exchange, and usually puts barriers too low. Spin–orbit coupling is left out, but for the levels of free O, OH and halogen atoms, which are from separate first-order PBE0 runs in our DFT code.", "thermal_terms": "Ideal gases at 1 bar, of rigid rotors with unscaled harmonic vibrations, each in one conformer. The entropy of modes under about 100 cm⁻¹ is damped by Grimme's formula. All the methods share these terms.", "rates": "Transition-state theory from the free reactants over each saddle, with Eckart's tunnelling. That is in series with their meeting, as hard spheres 5 Å across, and with the products' parting, by detailed balance with such a meeting (or for a single product, with its falling apart at kT/h). They're forward rates, in the limit of high pressure, with any complex in a steady state. An error of 10 kJ/mol changes one eightfold at 300 °C. The shared entropies' error can be tenfold too, and isn't in the spread."}, "known_errors": ["Against measurements on small molecules, ωB97M-V missed three of our five marks. Its reaction enthalpies are off by 7 kJ/mol on average (8%) in 27 cases with no transition metal, which passed, and by 20 (24%) in 14 with one, which missed. Its 16 rates of abstraction are off threefold on average, which passed. Its 12 other rates are off twentyfold, and their changes between like cases by 106%, which missed. The worst are its only two of transition metals: Ti(NMe2)4 with NH3 is ten million times too slow, for no known reason, and Fe(CO)4 with H2, which changes spin, 20,000 times too fast. Its 20 activation energies are off by 7 kJ/mol (42%), which missed. In that order CCSD(T), which lacks that Ti case, is off by 6%, 16%, elevenfold, eightfold and 21%. Four more cases have no calculated rate. Nearly all the rates are of silanes and germanes, and none is of Mo, W, Ru, Rh or Ir, nor of an exchange between centres, a silylation, an addition to an oxo or a transfer of O.", "In 47 random cases with a rate, most of them small, a separate search from other random starts gave one over ten times higher in 1 (2%), by 300,000 times, and over ten times lower in 2.", "DFT refines only the potential's lowest saddle for a stage, unless that fails. "], "molecules": {"Rh(MeCp)(chd)": {"spin": "singlet", "reacting_bonds": ["Rh–C 2.20 Å, order 0.40; summed over that group's 5 donor atoms, 1.85"], "charges_e": ["Rh +0.33"], "dipole_D": 0.48, "symmetry_number": 1}, "HCl": {"spin": "singlet", "reacting_bonds": ["H–Cl 1.28 Å, order 0.99"], "dipole_D": 1.26, "symmetry_number": 1}, "Rh(chd)Cl": {"spin": "singlet", "reacting_bonds": ["Rh–Cl 2.25 Å, order 0.84"], "charges_e": ["Rh +0.31"], "dipole_D": 5.75, "symmetry_number": 1}, "MeCpH": {"spin": "singlet", "reacting_bonds": ["H–C 1.11 Å, order 0.92"], "dipole_D": 0.74, "symmetry_number": 1}}, "reaction_enthalpy_at_298_K_kJ_mol": {"ωB97M-V": 91.0, "PW6B95-D3(BJ)": 87.4, "PBE0-D3(BJ)": 85.8, "r²SCAN-D4": 82.3, "range": "8.7 kJ/mol, 10% of their mean size", "signs": "agree"}, "of_which_zero_point_kJ_mol": 8.0, "reaction_entropy_at_298_K_J_mol_K": 51.9, "ωB97M-V_reaction_free_energy_at_1_bar_kJ_mol": {"100 °C": 71.7, "200 °C": 66.9, "300 °C": 62.2, "400 °C": 57.7}, "paths": [{"whole_spin": "singlet", "tries": 160, "path": "The lowest found. A lower one may exist.", "stages": [{"imaginary_mode_cm-1": "225i", "enthalpy_over_the_free_reactants_at_298_K_kJ_mol": {"ωB97M-V": 88.6, "PW6B95-D3(BJ)": 82.5, "PBE0-D3(BJ)": 76.8, "r²SCAN-D4": 66.8, "range": "21.8 kJ/mol, 28% of their mean size", "signs": "agree"}, "of_which_zero_point_kJ_mol": 4.4, "entropy_at_298_K_J_mol_K": -148.9, "parting": ["Rh–C 2.22 Å, order 0.39; summed over that group's 5 donor atoms, 1.54", "H–Cl 1.93 Å, order 0.28"], "forming": ["Rh–Cl 3.46 Å, order 0.12", "H–C 1.21 Å, order 0.65"], "charge_on_the_first_reactants_atoms_e": 0.49, "structure_Å": "Rh 0.00 0.00 0.00; C -1.00 1.03 3.08; H -0.66 1.14 4.13; H -1.01 2.03 2.62; H -2.02 0.61 3.09; C -0.05 0.15 2.33; C 1.30 0.61 1.90; H 1.92 1.13 2.65; C 1.86 -0.55 1.17; H 2.86 -0.58 0.73; C 0.95 -1.60 1.20; H 1.10 -2.59 0.77; C -0.24 -1.17 1.92; H -1.13 -1.78 2.11; C 0.07 0.13 -2.07; H 1.02 0.25 -2.60; C -0.66 1.25 -1.58; H -0.24 2.25 -1.59; C -1.77 0.93 -0.75; H -2.16 1.76 -0.15; C -2.73 -0.20 -1.08; H -3.51 0.17 -1.77; H -3.24 -0.51 -0.16; C -1.97 -1.39 -1.70; H -2.19 -2.32 -1.15; H -2.27 -1.57 -2.74; C -0.47 -1.14 -1.67; H 0.16 -2.02 -1.85; Cl 0.49 3.35 0.72; H 1.10 1.59 1.21"}], "lowest_complexes_found": [{"what": "the products' complex", "enthalpy_over_the_free_reactants_at_298_K_kJ_mol": {"ωB97M-V": -10.7, "PW6B95-D3(BJ)": -10.4, "PBE0-D3(BJ)": -15.3, "r²SCAN-D4": -28.8, "range": "18.4 kJ/mol, 113% of their mean size", "signs": "agree"}, "entropy_at_298_K_J_mol_K": -158.3, "parting": ["Rh–C 2.14 Å, order 0.49; summed over that group's 5 donor atoms, 2.03", "H–Cl 2.49 Å, order 0.02"], "forming": ["Rh–Cl 2.41 Å, order 0.72", "H–C 1.10 Å, order 0.93"], "charge_on_the_first_reactants_atoms_e": 0.32}]}], "rates": {"°C": [100, 200, 300, 400], "log10_rate_constant_cm3_per_molecule_and_s": {"ωB97M-V": [-26.6, -23.9, -22.1, -20.8], "PW6B95-D3(BJ)": [-25.8, -23.2, -21.5, -20.3], "PBE0-D3(BJ)": [-25.0, -22.6, -21.0, -19.9], "r²SCAN-D4": [-23.6, -21.5, -20.1, -19.1], "range": [3.0, 2.4, 2.0, 1.7]}, "ωB97M-V_log10_chance_per_collision": [-17.2, -14.5, -12.8, -11.5], "ωB97M-V_limited_at_300_°C_by": "a saddle", "ωB97M-V_tunnelling_factor_at_the_highest_saddle": [1.0, 1.0, 1.0, 1.0]}, "run_times": ["search over shapes, conformers and spins, with the learned potential OrbMol-v2 (28 atoms): 198 s on 16 vCPUs (AMD EPYC).", "ωB97X-D3(BJ) relaxations and vibrations, and single points in four functionals, in PySCF, 2 runs (16 to 28 atoms): 647 to 5,480 s each on 8 vCPUs (AMD EPYC).", "search over shapes, conformers and spins, with the learned potential OrbMol-v2, 3 runs (2 to 16 atoms): 10 to 52 s each on 4 vCPUs (AMD EPYC).", "ωB97X-D3(BJ) relaxations and vibrations, and single points in four functionals, in PySCF, 2 runs (2 to 14 atoms): 8 to 354 s each on 4 vCPUs (AMD EPYC).", "search for a reaction's path, with the learned potential OrbMol-v2, 2 runs (30 atoms): 1,608 to 2,075 s each on 16 vCPUs (AMD EPYC).", "ωB97X-D3(BJ) saddle search and vibrations, and single points in four functionals, in PySCF (30 atoms): 3,647 s on 16 vCPUs (AMD EPYC).", "ωB97X-D3(BJ) relaxation of a complex, its vibrations, and single points in four functionals, in PySCF (30 atoms): 3,698 s on 16 vCPUs (AMD EPYC)."]}